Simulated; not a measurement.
{"formula": "Zr2NiN", "space_group": "Cmcm", "property": "plasma frequency and Fermi velocity", "method": {"name": "r²SCAN", "program": "The DFT code and BoltzTraP2 26.3.1", "known_error": "In our tests on 28 metals, its plasma frequencies missed the measured ones by 13% in the median and were mostly too high, most of all in the magnets Fe and FeSn, at 1.7 and 2.6 times the measured."}, "notes": ["BoltzTraP2 interpolated the bands from 744 irreducible k-points. The sums over the Fermi surface are at 300 K, without spin–orbit coupling. The plasma frequency is Drude's, unscreened. All electrons are taken to have one mean free path λ, which isn't calculated. Correlations that make electrons heavier are left out."], "structure": {"cell": {"a": 3.252, "b": 15.837, "c": 4.496}, "sites": [["Zr", "4c", 0, 0.0891, 0.25], ["Zr", "4c", 0, 0.2948, 0.25], ["Ni", "4c", 0, 0.4613, 0.25], ["N", "4c", 0, 0.6961, 0.25]], "relaxed_in": "r²SCAN", "starting_structure": "a guess, made by putting other elements into a structure that a learned potential had relaxed, and scaling its cell"}, "values": {"plasma_frequency_eV": 3.9, "rms_fermi_velocity_1e5_m_per_s": 3.43, "resistivity_times_mean_free_path_1e-16_ohm_m2": 12.9, "lowest_plasma_frequency_eV": 3.23, "highest_plasma_frequency_eV": 4.36, "resistivity_times_mean_free_path_along_best_axis_1e-16_ohm_m2": 11.2, "resistivity_times_mean_free_path_along_worst_axis_1e-16_ohm_m2": 16.5}, "ground_state": {"method": "r²SCAN", "program": "dft", "energy_above_hull_meV_per_atom": 89, "magnetic_order": "none"}, "notes_on_the_results": {"notes": ["The plasma frequency is 4.36 eV along a, 4.03 along b and 3.23 along c, with a root mean square of 3.90. On their own k-mesh, these sums have 0.72 states per eV and atom at the Fermi level.", "The resistivity times λ is 11.2 × 10⁻¹⁶ Ω m² along a, 12.1 along b and 16.5 along c, with a harmonic mean of 12.9."]}, "run_times": {"this_property": ["r²SCAN single point with band energies (8 atoms, 400 k-points, bands at 125 k-points): 29 s on 4 vCPUs (Intel Xeon).", "r²SCAN single point with band energies, 4 runs (8 atoms, 400 k-points): from 6 s (bands at 320 k-points) to 12 s (bands at 744 k-points) on 16 vCPUs, summing to 34 s.", "BoltzTraP2, band interpolation and Boltzmann transport, 3 runs (8 atoms, 6 bands): from 4 s (125 irreducible k-points) to 5 s (744 irreducible k-points) on 4 vCPUs (AMD EPYC), summing to 14 s.", "Together these used 12 vCPU-minutes."]}}